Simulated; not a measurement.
{"property": "binding of a point defect to a dislocation", "host": "Rh", "host_structure": "fcc", "dislocation": "1/2⟨110⟩ 60° dislocation", "burgers_vector": "1/2⟨110⟩, 2.67 Å long", "line": "⟨110⟩", "glide_plane": "{111}", "defect": "Zr in place of Rh", "series": ["Substitutes for Rh, and its vacancy, at the 1/2⟨110⟩ 60° dislocation in Rh, by defect", "Zr in place of Rh at the dislocations of Rh, by dislocation", "Substitutional Zr at the 1/2⟨110⟩ 60° dislocation in fcc elements, by host"], "definition": "The defect's energy in the perfect crystal less that at its best place found at the core, each over the same cell without it, so that a positive value means attraction. The defect is defined by the atoms added and removed, and may take any shape.", "cell": "A periodic cell of 630 atoms, 8.0 Å long along the line, has two straight dislocations of opposite sign. Each lies 24 Å from the nearest other, and the cell was strained to cancel its mean normal stresses across the line, which leaves shear stresses of up to 1.8 GPa. Like dislocations repeat every 41 Å on a glide plane, which makes a split or spread core narrower than a lone one. One dislocation takes the defect.", "method": "Plane-wave PAW DFT in our DFT code, at 0 K, with no vibrations or spin–orbit coupling. Every run has a cutoff of 330 eV (the middle of its fade, and below the program's default for many elements), with our DFT code's larger frozen core for Rh, and Gaussian smearing of 0.25 eV. PBEsol relaxed the structures, at its own lattice. The values in r²SCAN and RPBE are single points on those, scaled to each one's own volume. Each supercell's energy follows our DFT code's search for lower electronic states, magnetic ones included. The reference is a perfect supercell of 243 atoms with the same length along the line. Forces are under 0.02 eV/Å, with the atoms over 11 Å across the line from the defect held, on a 1×1×2 k-mesh that is shifted by a quarter step. Half-shifted meshes of 2×3×8 and 3×3×8 in the two cells, run from the same moments with no new search, change PBEsol's binding by -0.02 eV, which is added to each method's value. They also decide between places within 0.08 eV.", "search": "At the core the learned potential PET-MAD made 42 relaxations, from unlike sites and from random leaps. DFT relaxed 5 structures: the lowest of those and some sites picked for their strain or bonding. The perfect crystal was searched likewise, with 1 in DFT.", "known_errors": "This kind of calculation narrowly missed its check against measurements. r²SCAN gave 9 of 13 bindings within a factor of 1.5 (median error 18%), while H in Al, N in Fe, O in Ta and Ag in Al were 36 to 70% too weak. Differences between like cases had 13 of 16 signs right, but a median error of 53%, where 50% was allowed. That covers only the hosts Al, Fe, Ni, Cu, Ag, Ta and W. In a test with embedded-atom potentials, this cell bound a vacancy 15% more strongly in Al and 26% more strongly in Cu than a cell over twice as wide. In 5 DFT repeats, a line at least half as long again changed the binding by 0.015 eV (3%) on average. In 11 random cases, a search twice as wide and from another seed changed none by over 0.03 eV (3%). On nine bindings in Al, Cu, Mo and W, eight of them in smaller cells, r²SCAN in VASP differed by 0.012 eV (2%) on average, and by at most 0.035 eV (9%). On 27 in Al, Nb and Ta it differed by 0.029 eV (4%) on average, and most for Fe, whose moments differed too: by 0.12 eV (14%) in Ta, and by 0.23 eV in Nb, where our DFT code found no binding. In 58 tests of r²SCAN, PBEsol and RPBE on small cells, these settings gave forces within 0.5% of those at 600 eV with the default cores.", "binding_energy_eV": {"PBEsol": 0.78, "r²SCAN": 0.76, "RPBE": 0.66}, "agreement": "All find attraction. They span 0.12 eV, or 16% of their mean size.", "by_place": {"about": "PBEsol's binding at each unlike place that it relaxed, on the relaxations' mesh, plus the finer meshes' change of the best place's binding. So the other rows can be 0.1 eV off.", "columns": ["x from the core's middle (Å)", "y", "the clean site's volume (% over the crystal's)", "nearest atoms", "binding (eV)"], "rows": [[-2.7, 1.3, 7.3, "13 Rh at 2.63–3.17 Å", 0.78], [-5.1, 1.3, 7.0, "13 Rh at 2.64–3.13 Å", 0.7], [3.1, -11.9, -0.2, "12 Rh at 2.67–2.73 Å", -0.01, "between the dislocations"], [6.0, -0.7, -0.8, "12 Rh at 2.57–3.20 Å", -0.11], [-4.4, -3.1, -3.2, "12 Rh at 2.62–2.75 Å", -0.25]]}, "structures_in_PBEsol": {"about": "Of the main states. Atoms are given in Å from the guest, with z along the line, and at the core y normal to {111}. The crystal's nearest neighbours are 2.67 Å apart. A Löwdin charge depends on its basis, and suits only a comparison of the two places.", "clean_core": {"atoms_unlike_the_crystal's_by_common_neighbour_analysis_in_2.67_ang_of_line": {"hcp": 7, "other": 3}}, "at_the_core": {"ang_from_the_core's_middle": 3.0, "side": "away from the extra half-plane (stretched)", "clean_site's_Voronoi_volume_percent_over_the_crystal's": 7.3, "nearest_atoms": "13 Rh at 2.63–3.17 Å", "ang_off_its_site": 0.06, "host_atoms_that_moved_over_0.3_bonds": 0, "Lowdin_charge_e": 0.19, "moment_added_to_the_cell_muB": 0.0, "atoms": ["Zr 0.00 0.00 0.00", "Rh -0.17 -2.30 1.28", "Rh 0.04 0.01 -2.66", "Rh 0.03 0.01 2.67", "Rh -0.87 2.21 -1.24", "Rh -0.17 -2.30 -1.46", "Rh 1.63 2.19 0.14", "Rh -0.87 2.20 1.45", "Rh 2.57 0.05 -1.33", "Rh 2.57 0.05 1.38", "Rh -2.58 0.10 1.35", "Rh -2.59 0.10 -1.34", "Rh 2.02 -2.16 -0.11", "Rh -2.33 -2.15 -0.07", "Rh 1.59 2.16 -2.53", "Rh 1.59 2.16 2.80", "Rh 2.02 -2.18 2.56", "Rh -3.26 2.29 0.08"]}, "in_the_perfect_crystal": {"nearest_atoms": "12 Rh at 2.67–2.71 Å", "ang_off_its_site": 0.0, "host_atoms_that_moved_over_0.3_bonds": 0, "Lowdin_charge_e": 0.14, "moment_added_to_the_cell_muB": 0.0, "atoms": ["Zr 0.00 0.00 0.00", "Rh 0.00 0.00 -2.67", "Rh 0.00 0.00 2.67", "Rh -1.57 -2.21 0.00", "Rh 1.57 2.21 0.00", "Rh -2.35 0.00 -1.35", "Rh 2.35 0.00 1.35", "Rh 0.78 -2.22 1.35", "Rh 0.79 -2.22 -1.35", "Rh -0.78 2.22 -1.35", "Rh -0.78 2.22 1.35", "Rh -2.35 0.00 1.35", "Rh 2.35 0.00 -1.35", "Rh -1.54 -2.18 -2.67", "Rh 1.54 2.18 2.67", "Rh -1.54 -2.18 2.67", "Rh 1.54 2.18 -2.67", "Rh -3.08 2.18 0.00", "Rh 3.08 -2.18 0.00"]}}, "run_times": ["PBEsol relaxation of the host alone in the dipole's cell, with a search for lower electronic states, in our DFT code (630 atoms): 153 s on one H200.", "a search of a defect's sites and shapes, with the learned potential PET-MAD, 2 runs (243 to 630 atoms): 78 to 112 s each on 16 vCPUs (Intel Xeon).", "PBEsol relaxation of the defect in the dipole's cell, with a search for lower electronic states, in our DFT code, 3 runs (630 atoms): 149 to 152 s each on one H200.", "PBEsol relaxation of the defect in the dipole's cell, with a search for lower electronic states, in our DFT code, 2 runs (630 atoms): 155 s each on one H100.", "PBEsol single point of the host alone in the dipole's cell, on a finer mesh, in our DFT code (630 atoms): 138 s on one H200.", "PBEsol single point of the defect in the dipole's cell, on a finer mesh, in our DFT code (630 atoms): 142 s on one H200.", "r²SCAN single point of the defect in the dipole's cell, with a search for lower electronic states, in our DFT code (630 atoms): 265 s on one H100.", "r²SCAN single point of the host alone in the dipole's cell, with a search for lower electronic states, in our DFT code (630 atoms): 235 s on one H200.", "RPBE single point of the defect in the dipole's cell, with a search for lower electronic states, in our DFT code (630 atoms): 156 s on one H200.", "RPBE single point of the host alone in the dipole's cell, with a search for lower electronic states, in our DFT code (630 atoms): 135 s on one H200.", "PBEsol relaxation of the host alone in the perfect supercell, with a search for lower electronic states, in our DFT code (243 atoms): 627 s on 16 vCPUs (AMD EPYC).", "PBEsol relaxation of the defect in the perfect supercell, with a search for lower electronic states, in our DFT code (243 atoms): 720 s on 16 vCPUs (AMD EPYC).", "PBEsol single point of the host alone in the perfect supercell, on a finer mesh, in our DFT code (243 atoms): 26 s on one H100.", "PBEsol single point of the defect in the perfect supercell, on a finer mesh, in our DFT code (243 atoms): 28 s on one H100.", "r²SCAN single point of the defect in the perfect supercell, with a search for lower electronic states, in our DFT code (243 atoms): 919 s on 16 vCPUs (AMD EPYC).", "r²SCAN single point of the host alone in the perfect supercell, with a search for lower electronic states, in our DFT code (243 atoms): 1,103 s on 16 vCPUs (AMD EPYC).", "RPBE single point of the defect in the perfect supercell, with a search for lower electronic states, in our DFT code (243 atoms): 509 s on 16 vCPUs (AMD EPYC).", "RPBE single point of the host alone in the perfect supercell, with a search for lower electronic states, in our DFT code (243 atoms): 514 s on 16 vCPUs (AMD EPYC)."]}